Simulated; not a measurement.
{"formula": "Ca3Rh(CN)3", "space_group": "P6_3/m", "property": "orbital make-up of the electronic states", "method": {"name": "r²SCAN, with Löwdin's projections of the states", "program": "our DFT code", "known_error": "In our tests on 61 crystals, our DFT code and VASP agreed within 0.05 eV on a centre and 1 point on a share nine times in ten, but another choice of orbitals often changes a share by 10 to 60% of itself, and typically moves a centre by 0.1 eV, or by 0.3 for an early metal's d and 0.7 for a metal's p."}, "notes": ["Our DFT code projects the states on free atoms' orbitals, made orthogonal by Löwdin's method, and our own script averages over energy, so counts and shares are approximate.", "A shell's centre is the mean energy of the middle 80% of its filled states, over all its element's atoms, and its marks are the means around their 10% and 90% points. Its count includes its share of the bonds, so a formally empty shell has one too.", "What a shell has below the lowest energy that is counted, as in the 2s bands of N, O and F, is left out, so its count can be short.", "Energies are from the valence-band top, and states are counted down to −12 eV. A shell may have gaps between its marks, so its centre is a mean and needn't be a level. Weight in a distant band can pull a mark far out, and the centre too.", "The shares of the highest filled and the lowest empty state are means over any states that are degenerate with them. Those within 0.3 eV can differ, since a flatter band nearby can outweigh that state.", "The rest of the states lies in shells that aren't named, such as most elements' outer s, or in no orbital, as between the atoms. Most metals' empty p shells aren't projected on, so their neighbours' counts and shares take in part of that weight.", "The empty d shell of Ca is projected on for the shares, and not for the counts.", "The d shell of Ca is wide enough to take in part of the neighbours' states, so its weight in the filled states can be too high."], "structure": {"cell": {"a": 8.543, "c": 5.084}, "sites": [["Ca", "6h", 0.357, 0.0585, 0.25], ["Rh", "2c", "1/3", "2/3", 0.25], ["C", "6h", 0.1313, 0.7, 0.25], ["N", "6h", 0.0157, 0.7452, 0.25]], "relaxed_in": "r²SCAN", "starting_structure": "a guess, made by putting other elements into a known structure and scaling its cell"}, "values": {"filled_shells": {"Rh 4d": {"electrons_per_atom": 8.1, "centre_eV": -3.27, "lower_mark_eV": -7.8, "upper_mark_eV": -1.7}, "C 2p": {"electrons_per_atom": 2.8, "centre_eV": -5.94, "lower_mark_eV": -8.5, "upper_mark_eV": -2.2}, "N 2p": {"electrons_per_atom": 4.0, "centre_eV": -5.44, "lower_mark_eV": -7.6, "upper_mark_eV": -1.6}}, "shares_within_0.3_eV_of_the_valence_band_top_percent": {"Ca 3d": 33, "N 2p": 27, "C 2p": 24, "Rh 4d": 1, "the rest": 15}, "shares_within_0.3_eV_of_the_conduction_band_bottom_percent": {"Ca 3d": 37, "C 2p": 32, "N 2p": 23, "Rh 4d": 1, "the rest": 6}, "shares_of_the_highest_filled_state_percent": {"Ca 3d": 31, "N 2p": 29, "C 2p": 26, "Rh 4d": 2, "the rest": 13}, "shares_of_the_lowest_empty_state_percent": {"Ca 3d": 40, "C 2p": 32, "N 2p": 23, "the rest": 5}}, "ground_state": {"method": "r²SCAN", "program": "our DFT code", "energy_above_hull_meV_per_atom": 40, "magnetic_order": "none"}, "notes_on_the_results": {"notes": ["The remaining notes are on the crystal's structure and ground state.", "At its size, the gap in r²SCAN is typically 20 to 40% too narrow, by our tests, and can be under half the real one."]}, "run_times": {"this_property": ["Our DFT code, r²SCAN single point with density of states, 2 runs (20 atoms, 96 k-points, 704-point k-mesh for the density of states): 19 to 34 s each on 16 vCPUs.", "Of these, the runs added for the analysis of the shells (methods run: r²SCAN) used 9.1 vCPU-minutes.", "Of these, the runs added for the analysis of the band edges (methods run: r²SCAN) used 5.1 vCPU-minutes.", "A calculation may also rest on runs that weren't added for it."]}}